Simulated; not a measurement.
{"material": "Cmcm ScGe(001) on P-6m2 InSe(0001)", "family": "metals on semiconductors and insulators", "design": {"substrate": "InSe P-6m2", "film": "ScGe", "fit": 1}, "method": "One abrupt interface between two stoichiometric slabs in vacuum, at 0 K, with the film strained to the substrate. Indices are on the axes of each space group's standard setting. Each crystal was relaxed beforehand in r²SCAN+rVV10 in VASP. The learned potential PET-MAD ranked its faces and endings, and with D3 chose the arrangement, and but for magnetic metals and some other magnets set the film's thinning and inner displacements and each slab's far face, which DFT holds as they are. r²SCAN+rVV10 in our DFT code (PAW, 480 eV, dipole correction) relaxed up to 6 Å on each side of the interface, and the same atoms of each slab alone, for up to three pairs of endings. The values are those of the pair with the highest work of separation less the cost of its two cuts, which is the potential's less what the bare slabs gain in DFT. Band edges are those of the unstrained bulk crystals in HSE06, plus any spin–orbit shift from r²SCAN in VASP, lined up by the atoms' potentials in each slab's middle, and followed to the interface along any field there.", "check_against_measurements": {"summary": "The barriers were compared with published measurements on 249 pairs, whatever face was measured and with a pair's two barriers related by its measured gap, and were 0.45 eV off for electrons and 0.53 for holes (root mean square), with the largest misses on wide gaps. Their differences between two substrates under one metal beat predicting none, though for electrons only narrowly without the gaps of over 5 eV, but those between two metals on one substrate didn't: they were 0.44 eV off against 0.38, though 70% of those measured at 0.2 eV or more had the right sign. The works were compared with those of 62 pairs, mostly from liquid drops on ceramics or glass and then raised by 28% (the median by which the solid metals' calculated surface energies exceed their liquids' measured surface tensions), and were 0.76 J/m² too high on average, most of all on nitrides, SiC and diamond, and their differences were worse than predicting none (1.04 against 0.54 J/m²). The dipole is unchecked. Where two metals' barriers were calculated to differ by 0.65 eV or more, the measured difference was typically a third of that, so a ranking of metals is the calculation's, and may not hold in real contacts. The 25 electron barriers that were calculated at 0.6 eV or less, with 1.5 eV or more for holes, were 0.5 eV too low on average. About a fifth of the library was added after this comparison: most of its magnets, ordered alloys and semimetals, every crystal of over 24 atoms, and those with Pr, Nd or a noble gas. Eleven electron barriers with those metals, seven of them Cr's, were then 0.77 eV off, or 0.43 without Cr on BN, which was 2.2 eV too low. Three more were stopped unfinished.", "properties": {"electron barrier": {"bar": "missed, with an error in a change of substrate of 0.63 eV, against a bar of 0.40 and 1.31 for predicting no change", "least_change_taken_as_resolved": "0.65 eV"}, "hole barrier": {"bar": "missed, with an error in a change of substrate of 0.80 eV, against a bar of 0.40 and 1.71 for predicting no change", "least_change_taken_as_resolved": "0.8 eV"}}, "failed": {"a barrier's change between two metals on one substrate": "an error of 0.44 eV, against a bar of 0.40 and 0.38 for predicting no change", "work of separation": "an error in a change of 1.04 J/m², against a bar of 0.45 and 0.54 for predicting no change"}}, "known_limit": "Against measurements of liquid metals on crystals with a gap, this method's works of separation did worse than predicting no change. They are those of ideal, clean faces, and can be many times the measured ones, above all on diamond, SiC and nitrides.", "warnings": ["Nothing tests how far the two crystals would react in time, or whether this interface could be grown. Other faces, endings or oxygen contents can give very different values."], "caution": "Some of these results are doubtful; see the notes after them.", "substrate": {"formula": "InSe", "space_group": "P-6m2", "lattice_lengths_A": [4.026, 4.026, 16.891], "face": "(0001)", "cells_in_the_ending": 1, "outer_planes_before_relaxing": "Se, In at 1.3 Å", "on_the_relaxed_bare_face": "each element's outermost atom lies at a depth of 0.0 Å for Se and 1.3 Å for In", "hse06_gap_eV": 1.1, "r2scan_rvv10_gap_without_spin_orbit_coupling_eV": 0.79, "spin_orbit_coupling_included": true, "bare_ionisation_energy_eV": 5.66, "bare_electron_affinity_eV": 4.56}, "film": {"formula": "ScGe", "space_group": "Cmcm", "lattice_lengths_A": [4.009, 10.064, 3.758], "face": "(001)", "cells_in_the_ending": 1, "outer_planes_before_relaxing": "ScGe, ScGe at 1.9 Å", "on_the_relaxed_bare_face": "each element's outermost atom lies at a depth of 0.0 Å for Ge and 0.2 Å for Sc", "note": "The lattice lengths are the unstrained crystal's, and the bare levels the strained film's.", "bare_work_function_eV": 3.77}, "fit": "4 cells of ScGe(001) on 6 of InSe(0001), with [100] along [11-20], in 84.2 Å² and 152 atoms; the film is strained by +3.9% and +0.4% in the plane and −0.6% along its normal", "values": {"electron_barrier_eV": -0.23, "hole_barrier_eV": 1.33, "work_of_separation_J_per_m2": 0.48, "shortest_distance_across_A": 2.8, "interface_dipole_eV": -0.56}, "standard_errors": {"electron_barrier_eV": 0.23, "hole_barrier_eV": 0.23, "interface_dipole_eV": 0.23}, "definitions": {"electron_barrier_eV": "The substrate's conduction edge less the Fermi level.", "hole_barrier_eV": "The Fermi level less the substrate's valence edge.", "work_of_separation_J_per_m2": "The energy to part the interface into two relaxed slabs, with the film still strained.", "shortest_distance_across_A": "The shortest distance between an atom of the substrate and one of the film.", "interface_dipole_eV": "How far joining raises the film's levels against the substrate's, from where a common vacuum level puts them.", "standard_errors": "Rough allowances for tied endings, a field in a slab, charge in r²SCAN's bands or a semimetal's gap on the k-mesh. They aren't statistical, and leave out the method's own error."}, "search": ["the learned potential PET-MAD, with D3's dispersion, relaxed 32 placings, and has a work of separation of 0.76 J/m² for this one", "InSe ends, before relaxing and in one cell of its face, in Se, In at 1.3 Å", "ScGe ends, before relaxing and in one cell of its face, in ScGe, ScGe at 1.9 Å"], "other_endings": [], "bonding": "shortest distance across 2.80 Å (Sc–Se, the film's atom first); contacts within 1.17 times their covalent radii and 0.7 Å of both atoms' shortest: Sc–Se 7.1 per nm² at 2.80–3.18 Å", "structure": {"cell_A": [[4.026, 0.0, 0.0], [0.0, 20.92, 0.0], [0.0, 0.0, 60.48]], "symbols": "Se In In Se Se In In Se Se In In Se Se In In Se Se In In Se Se In In Se Se In In Se Se In In Se Se In In Se Se In In Se Se In In Se Se In In Se Se In In Se Se In In Se Se In In Se Se In In Se Se In In Se Se In In Se Se In In Se Se In In Se Se In In Se Se In In Se Se In In Se Se In In Se Sc Ge Sc Ge Sc Ge Sc Ge Sc Ge Sc Ge Sc Ge Sc Ge Sc Ge Sc Ge Sc Ge Sc Ge Sc Ge Sc Ge Sc Ge Sc Ge Sc Ge Sc Ge Sc Ge Sc Ge Sc Ge Sc Ge Sc Ge Sc Ge Sc Ge Sc Ge Sc Ge Sc Ge", "substrate_atoms": 96, "positions_from_the_learned_potential_A": [[0.0, 0.01, 7.88], [0.0, 2.33, 9.16], [0.0, 2.32, 11.95], [0.0, 0.0, 13.21], [2.01, 1.16, 16.33], [0.0, 0.0, 17.6], [0.0, 0.0, 20.39], [2.01, 1.16, 21.66], [0.0, 0.0, 24.78], [0.0, 2.32, 26.05], [0.0, 2.32, 28.84], [0.0, 0.0, 30.1], [2.01, 1.16, 33.23], [0.0, 20.91, 34.44], [0.39, 20.88, 37.16], [2.43, 1.05, 38.5], [2.02, 3.49, 7.88], [2.02, 5.82, 9.16], [2.01, 5.81, 11.95], [2.01, 3.49, 13.21], [0.0, 4.65, 16.33], [2.01, 3.49, 17.6], [2.01, 3.49, 20.39], [0.0, 4.65, 21.66], [2.01, 3.49, 24.78], [2.01, 5.81, 26.05], [2.01, 5.81, 28.84], [2.01, 3.49, 30.1], [0.0, 4.65, 33.23], [2.02, 3.48, 34.48], [2.33, 3.43, 37.29], [0.34, 4.62, 38.61], [0.0, 6.98, 7.88], [0.0, 9.3, 9.16], [0.0, 9.3, 11.95], [0.0, 6.97, 13.21], [2.01, 8.14, 16.33], [0.0, 6.97, 17.6], [0.0, 6.97, 20.39], [2.01, 8.14, 21.66], [0.0, 6.97, 24.78], [0.0, 9.3, 26.05], [0.0, 9.3, 28.84], [0.0, 6.97, 30.1], [2.01, 8.14, 33.23], [4.02, 6.98, 34.52], [3.99, 7.05, 37.42], [1.97, 8.3, 38.75], [2.02, 10.47, 7.88], [2.02, 12.79, 9.16], [2.01, 12.78, 11.95], [2.01, 10.46, 13.21], [0.0, 11.62, 16.33], [2.01, 10.46, 17.6], [2.01, 10.46, 20.39], [0.0, 11.62, 21.66], [2.01, 10.46, 24.78], [2.01, 12.78, 26.05], [2.01, 12.78, 28.84], [2.01, 10.46, 30.1], [0.0, 11.62, 33.23], [2.01, 10.45, 34.44], [1.66, 10.42, 37.16], [3.65, 11.51, 38.5], [0.0, 13.95, 7.88], [0.0, 16.28, 9.16], [0.0, 16.27, 11.95], [0.0, 13.95, 13.21], [2.01, 15.11, 16.33], [0.0, 13.95, 17.6], [0.0, 13.95, 20.39], [2.01, 15.11, 21.66], [0.0, 13.95, 24.78], [0.0, 16.27, 26.05], [0.0, 16.27, 28.84], [0.0, 13.95, 30.1], [2.01, 15.11, 33.23], [4.02, 13.94, 34.48], [3.76, 13.89, 37.29], [1.73, 15.07, 38.61], [2.02, 17.44, 7.88], [2.02, 19.76, 9.16], [2.01, 19.76, 11.95], [2.01, 17.43, 13.21], [0.0, 18.6, 16.33], [2.01, 17.43, 17.6], [2.01, 17.43, 20.39], [0.0, 18.6, 21.66], [2.01, 17.43, 24.78], [2.01, 19.76, 26.05], [2.01, 19.76, 28.84], [2.01, 17.43, 30.1], [0.0, 18.6, 33.23], [2.01, 17.45, 34.52], [2.09, 17.51, 37.42], [0.09, 18.75, 38.74], [3.04, 9.81, 52.42], [3.04, 6.59, 52.6], [1.03, 7.34, 50.67], [1.03, 10.24, 50.6], [3.04, 9.77, 48.72], [3.04, 6.93, 48.74], [1.03, 7.43, 46.88], [1.03, 10.29, 46.88], [3.06, 9.8, 45.01], [3.03, 6.95, 45.01], [0.99, 7.43, 43.09], [1.06, 10.31, 43.08], [3.09, 10.08, 41.06], [2.96, 6.72, 41.25], [3.04, 20.27, 52.42], [3.04, 17.05, 52.6], [1.03, 17.8, 50.67], [1.03, 20.7, 50.6], [3.04, 20.23, 48.72], [3.04, 17.39, 48.74], [1.03, 17.89, 46.88], [1.03, 20.75, 46.88], [3.03, 20.26, 45.0], [3.06, 17.41, 45.01], [1.07, 17.89, 43.08], [1.0, 20.77, 43.08], [3.0, 20.55, 41.06], [3.12, 17.17, 41.25], [1.03, 15.04, 52.42], [1.03, 11.82, 52.6], [3.04, 12.57, 50.67], [3.04, 15.47, 50.6], [1.03, 15.0, 48.72], [1.03, 12.16, 48.74], [3.04, 12.66, 46.88], [3.04, 15.52, 46.88], [1.05, 15.03, 45.04], [1.06, 12.15, 45.01], [3.11, 12.67, 43.14], [3.07, 15.53, 43.18], [1.1, 15.15, 41.28], [1.13, 12.07, 41.27], [1.03, 4.58, 52.42], [1.03, 1.36, 52.6], [3.04, 2.11, 50.67], [3.04, 5.01, 50.6], [1.03, 4.54, 48.72], [1.03, 1.7, 48.74], [3.04, 2.2, 46.88], [3.04, 5.06, 46.88], [1.01, 4.57, 45.04], [1.0, 1.69, 45.01], [2.97, 2.21, 43.14], [3.01, 5.07, 43.18], [0.96, 4.69, 41.28], [0.92, 1.62, 41.27]], "relaxed_positions_A": [[0.0, 0.01, 7.88], [0.0, 2.33, 9.16], [0.0, 2.32, 11.95], [0.0, 0.0, 13.21], [2.01, 1.16, 16.33], [0.0, 0.0, 17.6], [0.0, 0.0, 20.39], [2.01, 1.16, 21.66], [0.0, 0.0, 24.78], [0.0, 2.32, 26.05], [0.0, 2.32, 28.84], [0.0, 0.0, 30.1], [2.01, 1.16, 33.23], [0.01, 20.91, 34.44], [0.37, 20.88, 37.16], [2.4, 1.08, 38.46], [2.02, 3.49, 7.88], [2.02, 5.82, 9.16], [2.01, 5.81, 11.95], [2.01, 3.49, 13.21], [0.0, 4.65, 16.33], [2.01, 3.49, 17.6], [2.01, 3.49, 20.39], [0.0, 4.65, 21.66], [2.01, 3.49, 24.78], [2.01, 5.81, 26.05], [2.01, 5.81, 28.84], [2.01, 3.49, 30.1], [0.0, 4.65, 33.23], [2.03, 3.48, 34.47], [2.3, 3.44, 37.27], [0.31, 4.62, 38.57], [0.0, 6.98, 7.88], [0.0, 9.3, 9.16], [0.0, 9.3, 11.95], [0.0, 6.97, 13.21], [2.01, 8.14, 16.33], [0.0, 6.97, 17.6], [0.0, 6.97, 20.39], [2.01, 8.14, 21.66], [0.0, 6.97, 24.78], [0.0, 9.3, 26.05], [0.0, 9.3, 28.84], [0.0, 6.97, 30.1], [2.01, 8.14, 33.23], [4.04, 6.98, 34.55], [3.94, 7.08, 37.44], [1.92, 8.31, 38.77], [2.02, 10.47, 7.88], [2.02, 12.79, 9.16], [2.01, 12.78, 11.95], [2.01, 10.46, 13.21], [0.0, 11.62, 16.33], [2.01, 10.46, 17.6], [2.01, 10.46, 20.39], [0.0, 11.62, 21.66], [2.01, 10.46, 24.78], [2.01, 12.78, 26.05], [2.01, 12.78, 28.84], [2.01, 10.46, 30.1], [0.0, 11.62, 33.23], [2.0, 10.45, 34.44], [1.68, 10.42, 37.16], [3.67, 11.53, 38.47], [0.0, 13.95, 7.88], [0.0, 16.28, 9.16], [0.0, 16.27, 11.95], [0.0, 13.95, 13.21], [2.01, 15.11, 16.33], [0.0, 13.95, 17.6], [0.0, 13.95, 20.39], [2.01, 15.11, 21.66], [0.0, 13.95, 24.78], [0.0, 16.27, 26.05], [0.0, 16.27, 28.84], [0.0, 13.95, 30.1], [2.01, 15.11, 33.23], [4.01, 13.95, 34.47], [3.77, 13.9, 37.27], [1.74, 15.08, 38.57], [2.02, 17.44, 7.88], [2.02, 19.76, 9.16], [2.01, 19.76, 11.95], [2.01, 17.43, 13.21], [0.0, 18.6, 16.33], [2.01, 17.43, 17.6], [2.01, 17.43, 20.39], [0.0, 18.6, 21.66], [2.01, 17.43, 24.78], [2.01, 19.76, 26.05], [2.01, 19.76, 28.84], [2.01, 17.43, 30.1], [0.0, 18.6, 33.23], [2.0, 17.45, 34.55], [2.15, 17.54, 37.45], [0.14, 18.78, 38.78], [3.04, 9.8, 52.48], [3.04, 6.58, 52.66], [1.03, 7.33, 50.73], [1.03, 10.23, 50.67], [3.04, 9.76, 48.79], [3.04, 6.92, 48.8], [1.03, 7.42, 46.95], [1.03, 10.28, 46.95], [3.05, 9.8, 45.04], [3.03, 6.96, 45.05], [0.99, 7.47, 43.11], [1.05, 10.33, 43.11], [3.08, 10.1, 41.13], [2.98, 6.69, 41.26], [3.04, 20.26, 52.48], [3.04, 17.04, 52.66], [1.03, 17.79, 50.73], [1.03, 20.69, 50.67], [3.04, 20.22, 48.79], [3.04, 17.38, 48.8], [1.03, 17.88, 46.95], [1.03, 20.74, 46.95], [3.03, 20.26, 45.04], [3.05, 17.42, 45.05], [1.06, 17.93, 43.11], [1.0, 20.79, 43.11], [3.0, 20.57, 41.12], [3.1, 17.14, 41.26], [1.03, 15.03, 52.48], [1.03, 11.81, 52.66], [3.04, 12.56, 50.73], [3.04, 15.46, 50.67], [1.03, 14.99, 48.79], [1.03, 12.15, 48.8], [3.04, 12.65, 46.95], [3.04, 15.51, 46.95], [1.04, 15.02, 45.08], [1.06, 12.16, 45.06], [3.1, 12.7, 43.18], [3.07, 15.54, 43.21], [1.09, 15.15, 41.3], [1.13, 12.07, 41.28], [1.03, 4.57, 52.48], [1.03, 1.35, 52.66], [3.04, 2.1, 50.73], [3.04, 5.0, 50.67], [1.03, 4.53, 48.79], [1.03, 1.69, 48.8], [3.04, 2.19, 46.95], [3.04, 5.05, 46.95], [1.01, 4.56, 45.08], [1.0, 1.7, 45.06], [2.98, 2.24, 43.18], [3.01, 5.08, 43.21], [0.96, 4.7, 41.3], [0.92, 1.62, 41.28]], "largest_force_eV_per_A": 0.045}, "notes_on_the_results": {"warnings": ["The Fermi level has reached r²SCAN's own conduction band, whose carriers hold it back, so the barriers are less sure. The edges are read just behind the relaxed atoms.", "A negative barrier's size isn't reliable, since the edges were corrected after the charge had settled, and the k-mesh misses the band's extremum. It means that there is little or no barrier, and that the other is about the gap."]}, "run_times": ["structure search with the learned potential PET-MAD and D3 (152 atoms): 231 s on 16 vCPUs (AMD EPYC).", "r²SCAN+rVV10 potentials and edges of a bulk crystal in our DFT code (8 atoms): 7 s on 16 vCPUs (AMD EPYC).", "HSE06 band edges of a bulk crystal in our DFT code (8 atoms): 10 s on 16 vCPUs (AMD EPYC).", "r²SCAN+rVV10 relaxation of a slab in our DFT code, 3 runs (56 to 152 atoms): 92 to 1,125 s each on 16 vCPUs (AMD EPYC, Intel Xeon).", "r²SCAN+rVV10 single point of a slab in our DFT code (152 atoms): 279 s on 60 vCPUs (AMD EPYC).", "r²SCAN+rVV10 single point of a slab in our DFT code, 2 runs (56 to 96 atoms): 52 to 170 s each on 16 vCPUs (AMD EPYC)."]}